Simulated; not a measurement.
{"reaction": "Pt(CH3)2(cod) + Al(N(CH3)2)3 → Pt(N(CH3)2)(CH3)(cod) + Al(N(CH3)2)2(CH3)", "what": "Exchange of ligands in the gas: CH3 on Pt changes places with N(CH3)2 on the Al of Al(N(CH3)2)3.", "abbreviations": {"cod": "1,5-cyclooctadiene, C8H12"}, "about": "One reaction of two uncharged molecules in the gas. The first is a precursor for atomic layer or chemical vapour deposition, a fragment of one or the product of its earlier exchanges, and the other a co-reactant, etchant, by-product or radical that it may meet. Such reactions run where doses overlap, and are only analogues of those on a surface. The reaction was listed by rule, so the same pair may react faster in another way, and its molecules may never have been made. Each is taken as a monomer, though some, such as BH3 and many of Al's, dimerise. Formulas show which atoms are joined, and no multiple bonds.", "method": {"program": "PySCF 2.15.1, in Gaussian basis sets with density fitting. Elements beyond Kr have scalar-relativistic core potentials, and lighter ones no relativity.", "search": "The learned potential OrbMol-v2 searched each molecule's shapes, conformers and spins. It sought the path from random guesses with the bonds half made, and by drawing the free molecules together, and followed each saddle down on both sides. Isomers of one complex are taken to interconvert freely.", "structures": "The lowest few forms of each molecule and the lowest path's saddles were relaxed in ωB97X-D3(BJ), in def2-TZVP with def2-SVP on C and H. So were that path's intermediates, and the reactants' complex and the deepest one where the potential binds them by over 34 kJ/mol, in one whole spin. That functional also gave the harmonic vibrations (by finite differences), the dipoles, the Mayer bond orders and the Hirshfeld charges, whose free atoms are spherical, spin-restricted Hartree–Fock ones.", "energies": "Single points on those structures in def2-TZVPD, with no counterpoise correction. ωB97M-V is the main method, and each molecule has the spin that is lowest in it. Open shells are unrestricted, and so is a singlet saddle, pair's complex or molecule with a partly filled d shell, where ωB97X-D3(BJ) finds that lower. Those states were tested for stability only in that functional, from which the others start. The d⁰ molecules of Cr, Ru and Os were tested too, unless a doubt says otherwise, but are taken as open shells only where all four functionals prefer that by 8 kJ/mol or more, since exact exchange favours it. Other singlet molecules are restricted and untested. r²SCAN has no exact exchange, and usually puts barriers too low. Spin–orbit coupling is left out, but for the levels of free O, OH and halogen atoms, which are from separate first-order PBE0 runs in our DFT code.", "thermal_terms": "Ideal gases at 1 bar, of rigid rotors with unscaled harmonic vibrations, each in one conformer. The entropy of modes under about 100 cm⁻¹ is damped by Grimme's formula. All the methods share these terms."}, "known_errors": ["Against measurements on small molecules, ωB97M-V missed three of our five marks. Its reaction enthalpies are off by 7 kJ/mol on average (8%) in 27 cases with no transition metal, which passed, and by 20 (24%) in 14 with one, which missed. Its 16 rates of abstraction are off threefold on average, which passed. Its 12 other rates are off twentyfold, and their changes between like cases by 106%, which missed. The worst are its only two of transition metals: Ti(NMe2)4 with NH3 is ten million times too slow, for no known reason, and Fe(CO)4 with H2, which changes spin, 20,000 times too fast. Its 20 activation energies are off by 7 kJ/mol (42%), which missed. In that order CCSD(T), which lacks that Ti case, is off by 6%, 16%, elevenfold, eightfold and 21%. Four more cases have no calculated rate. Nearly all the rates are of silanes and germanes, and none is of Mo, W, Ru, Rh or Ir, nor of an exchange between centres, a silylation, an addition to an oxo or a transfer of O.", "In 47 random cases with a rate, most of them small, a separate search from other random starts gave one over ten times higher in 1 (2%), by 300,000 times, and over ten times lower in 2.", "DFT refines only the potential's lowest saddle for a stage, unless that fails. "], "molecules": {"Pt(CH3)2(cod)": {"spin": "singlet", "reacting_bonds": ["Pt–C 2.06 Å, order 0.93"], "charges_e": ["Pt +0.36"], "dipole_D": 3.82, "symmetry_number": 2}, "Al(N(CH3)2)3": {"spin": "singlet", "reacting_bonds": ["Al–N 1.78 Å, order 1.11"], "charges_e": ["Al +0.58"], "dipole_D": 0.0, "symmetry_number": 6}, "Pt(N(CH3)2)(CH3)(cod)": {"spin": "singlet", "reacting_bonds": ["Pt–N 2.00 Å, order 0.74"], "charges_e": ["Pt +0.41"], "dipole_D": 3.65, "symmetry_number": 1}, "Al(N(CH3)2)2(CH3)": {"spin": "singlet", "reacting_bonds": ["Al–C 1.95 Å, order 1.10"], "charges_e": ["Al +0.57"], "dipole_D": 0.17, "symmetry_number": 2}}, "reaction_enthalpy_at_298_K_kJ_mol": {"ωB97M-V": 82.6, "PW6B95-D3(BJ)": 77.3, "PBE0-D3(BJ)": 75.5, "r²SCAN-D4": 73.5, "range": "9.1 kJ/mol, 12% of their mean size", "signs": "agree"}, "of_which_zero_point_kJ_mol": 1.2, "reaction_entropy_at_298_K_J_mol_K": 7.2, "ωB97M-V_reaction_free_energy_at_1_bar_kJ_mol": {"100 °C": 80.1, "200 °C": 79.6, "300 °C": 79.1, "400 °C": 78.6}, "paths": [{"whole_spin": "singlet", "tries": 384, "path": "The lowest found, which DFT didn't confirm whole, so it has no rate. A lower one may exist.", "stages": [{"no_saddle_in_DFT": "The potential has one between the reactants' complex and the products' complex. DFT converged no saddle from it.", "electronic_energy_of_the_potentials_saddle_over_the_free_reactants_kJ_mol": {"ωB97M-V": -7.4, "PW6B95-D3(BJ)": -8.6, "PBE0-D3(BJ)": -4.7, "r²SCAN-D4": 2.5, "range": "11.1 kJ/mol, of values near zero", "signs": "differ"}}], "lowest_complexes_found": [{"what": "the products' complex", "enthalpy_over_the_free_reactants_at_298_K_kJ_mol": {"ωB97M-V": -51.5, "PW6B95-D3(BJ)": -50.9, "PBE0-D3(BJ)": -46.5, "r²SCAN-D4": -41.6, "range": "9.9 kJ/mol, 21% of their mean size", "signs": "agree"}, "entropy_at_298_K_J_mol_K": -220.8, "parting": ["Pt–C 3.43 Å, order 0.04", "Al–N 2.03 Å, order 0.56"], "forming": ["Pt–N 2.10 Å, order 0.47", "Al–C 1.98 Å, order 1.18"], "charge_on_the_first_reactants_atoms_e": 0.19}, {"what": "the reactants' complex", "enthalpy_over_the_free_reactants_at_298_K_kJ_mol": {"ωB97M-V": -38.0, "PW6B95-D3(BJ)": -40.4, "PBE0-D3(BJ)": -34.6, "r²SCAN-D4": -30.3, "range": "10.1 kJ/mol, 28% of their mean size", "signs": "agree"}, "entropy_at_298_K_J_mol_K": -184.8, "parting": ["Pt–C 2.06 Å, order 0.95", "Al–N 1.79 Å, order 1.04"], "forming": ["Pt–N 4.05 Å, order 0.03", "Al–C 3.56 Å, order 0.04"], "charge_on_the_first_reactants_atoms_e": 0.05}]}], "run_times": ["search over shapes, conformers and spins, with the learned potential OrbMol-v2, 3 runs (28 to 34 atoms): 123 to 247 s each on 16 vCPUs (AMD EPYC).", "ωB97X-D3(BJ) relaxations and vibrations, and single points in four functionals, in PySCF, 2 runs (23 to 29 atoms): 1,244 to 2,460 s each on 8 vCPUs (AMD EPYC, Intel Xeon).", "ωB97X-D3(BJ) relaxations and vibrations, and single points in four functionals, in PySCF, 2 runs (28 to 34 atoms): 1,302 to 3,418 s each on 16 vCPUs (AMD EPYC).", "search over shapes, conformers and spins, with the learned potential OrbMol-v2 (23 atoms): 64 s on 4 vCPUs (Intel Xeon).", "search for a reaction's path, with the learned potential OrbMol-v2 (57 atoms): 8,514 s on 16 vCPUs (AMD EPYC).", "ωB97X-D3(BJ) saddle search and vibrations, and single points in four functionals, in PySCF (57 atoms): 35,313 s on 32 vCPUs (AMD EPYC).", "ωB97X-D3(BJ) relaxation of a complex, its vibrations, and single points in four functionals, in PySCF, 2 runs (57 atoms): 39,541 to 39,945 s each on 32 vCPUs (AMD EPYC).", "search for a reaction's path, with the learned potential OrbMol-v2 (57 atoms): 11,338 s on 32 vCPUs (AMD EPYC)."]}